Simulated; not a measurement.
{"series": "O replaced by 2 X (3.4 per nm²), on bare amorphous InGaZnO₄", "what_changes": "the halogen X", "about": "These values are gathered from the members' own records, and the series may have further members that aren't given here. A pair of members is compared in the methods that have both. The methods disagree on it if two put it in opposite orders, each by more than any stated margin, and it's otherwise too close to tell if one is within that margin. Signs are counted likewise. A percentage is null where the mean size is within the margin. Agreement between methods doesn't show that they're right.", "quantities": [{"quantity": "the mean energy of O(surface) + 2 HX(g) → 2 X(surface) + H₂O(g), in eV", "methods_and_checks": ["r²SCAN+rVV10, on the lowest structures that a search on learned potentials and DFT's relaxations found. A mean or a change counts from the starting surface. RPBE, rev-vdW-DF2 and HSE06 are single points on the r²SCAN+rVV10 structures and lattice, and of those only rev-vdW-DF2 has dispersion. The cell keeps the untreated lattice, so a modified layer can be strained. Energies have no zero-point, thermal or spin–orbit terms, and none is a barrier. These values haven't been checked against measurements."], "members": [{"member": "F", "note": "Back bonds broken in the cell, besides those of the atoms that were exchanged: 4. Added atoms that lie beneath a neighbour: 1. Atoms other than H, N, O, S and halogens that lie over 1.2 Å from the starting places that they best match: 1 Zn (up to 1.3 Å). New bonds among the surface's own atoms: 3 In–O, 2 Ga–O and 2 Zn–O.", "r²SCAN+rVV10": -2.07, "RPBE": -1.42, "rev-vdW-DF2": -1.72, "HSE06": -1.75}, {"member": "Cl", "note": "Back bonds broken in the cell, besides those of the atoms that were exchanged: 2. Added atoms that lie beneath a neighbour: 0. Atoms other than H, N, O, S and halogens that lie over 1.2 Å from the starting places that they best match: 1 Zn (up to 1.5 Å). New bonds among the surface's own atoms: 1 Ga–O and 1 Zn–O.", "r²SCAN+rVV10": -2.57, "RPBE": -1.68, "rev-vdW-DF2": -2.28, "HSE06": -2.19}, {"member": "Br", "note": "Back bonds broken in the cell, besides those of the atoms that were exchanged: 2. Added atoms that lie beneath a neighbour: 0. Atoms other than H, N, O, S and halogens that lie over 1.2 Å from the starting places that they best match: 1 Ga (up to 1.9 Å). New bonds among the surface's own atoms: 3 In–O, 2 Ga–O and 1 Zn–O.", "r²SCAN+rVV10": -2.88, "RPBE": -1.77, "rev-vdW-DF2": -2.53, "HSE06": -2.4}], "agreement": {"margin": 0.03, "all methods": {"on_each_member's_sign": {"agree": 3, "disagree": 0}, "on_each_pair's_order": {"agree": 3, "disagree": 0}}, "RPBE against r²SCAN+rVV10": {"on_each_member's_sign": {"agree": 3, "disagree": 0}, "on_each_pair's_order": {"agree": 3, "disagree": 0}, "mean_difference": 0.883, "mean_absolute_difference_as_percent_of_the_mean_size": 35.2, "mean_absolute_difference_in_changes_between_members_as_percent_of_their_mean_size": 56.8}, "rev-vdW-DF2 against r²SCAN+rVV10": {"on_each_member's_sign": {"agree": 3, "disagree": 0}, "on_each_pair's_order": {"agree": 3, "disagree": 0}, "mean_difference": 0.33, "mean_absolute_difference_as_percent_of_the_mean_size": 13.2, "mean_absolute_difference_in_changes_between_members_as_percent_of_their_mean_size": 7.4}, "HSE06 against r²SCAN+rVV10": {"on_each_member's_sign": {"agree": 3, "disagree": 0}, "on_each_pair's_order": {"agree": 3, "disagree": 0}, "mean_difference": 0.393, "mean_absolute_difference_as_percent_of_the_mean_size": 15.7, "mean_absolute_difference_in_changes_between_members_as_percent_of_their_mean_size": 19.8}}}, {"quantity": "the rise of the vacuum level over the slab's inside, in eV", "methods_and_checks": ["r²SCAN+rVV10, on the lowest structures that a search on learned potentials and DFT's relaxations found. A mean or a change counts from the starting surface. RPBE, rev-vdW-DF2 and HSE06 are single points on the r²SCAN+rVV10 structures and lattice, and of those only rev-vdW-DF2 has dispersion. The cell keeps the untreated lattice, so a modified layer can be strained. Energies have no zero-point, thermal or spin–orbit terms, and none is a barrier. These values haven't been checked against measurements. A rebuilt layer's shift of levels depends on the structure that its search ended in, which all the methods share. In 76 such layers a second search moved it by a mean 22% (0.24 eV) in r²SCAN+rVV10, and by up to 2 eV, with a change of sign. It moved 78 plain overlayers' shifts by a mean 4%, and seven of those by 0.05 to 0.5 eV."], "members": [{"member": "F", "r²SCAN+rVV10": 0.66, "RPBE": 0.67, "rev-vdW-DF2": 0.67, "HSE06": 0.69}, {"member": "Cl", "r²SCAN+rVV10": 0.45, "RPBE": 0.51, "rev-vdW-DF2": 0.41, "HSE06": 0.46}, {"member": "Br", "r²SCAN+rVV10": 0.2, "RPBE": 0.23, "rev-vdW-DF2": 0.13, "HSE06": 0.2}], "agreement": {"margin": 0.03, "all methods": {"on_each_member's_sign": {"agree": 3, "disagree": 0}, "on_each_pair's_order": {"agree": 3, "disagree": 0}}, "RPBE against r²SCAN+rVV10": {"on_each_member's_sign": {"agree": 3, "disagree": 0}, "on_each_pair's_order": {"agree": 3, "disagree": 0}, "mean_difference": 0.0333, "mean_absolute_difference_as_percent_of_the_mean_size": 7.6, "mean_absolute_difference_in_changes_between_members_as_percent_of_their_mean_size": 10.9}, "rev-vdW-DF2 against r²SCAN+rVV10": {"on_each_member's_sign": {"agree": 3, "disagree": 0}, "on_each_pair's_order": {"agree": 3, "disagree": 0}, "mean_difference": -0.0333, "mean_absolute_difference_as_percent_of_the_mean_size": 9.2, "mean_absolute_difference_in_changes_between_members_as_percent_of_their_mean_size": 17.4}, "HSE06 against r²SCAN+rVV10": {"on_each_member's_sign": {"agree": 3, "disagree": 0}, "on_each_pair's_order": {"agree": 3, "disagree": 0}, "mean_difference": 0.0133, "mean_absolute_difference_as_percent_of_the_mean_size": 3.1, "mean_absolute_difference_in_changes_between_members_as_percent_of_their_mean_size": 6.5}}}, {"quantity": "the energy to take off InX₃(g), in eV", "methods_and_checks": ["r²SCAN+rVV10. Each value is one local removal from the lowest structure that a search found, with ligands from within 5 Å. What stays behind was only relaxed, so a value is an upper bound, and can jump by several eV between members with the atom that was within reach and how well its hole heals. All the methods share those structures, so their agreement doesn't make such a jump a trend in etching. None has been checked against a measurement. RPBE, rev-vdW-DF2 and HSE06 are single points on the r²SCAN+rVV10 structures and lattice, and of those only rev-vdW-DF2 has dispersion. The cell keeps the untreated lattice, so a modified layer can be strained. Energies have no zero-point, thermal or spin–orbit terms, and none is a barrier."], "members": [{"member": "F", "note": "Bonds cut: 3 In–O, 2 Ga–F and 1 Zn–F. It had 3 of its 3 ligands already.", "r²SCAN+rVV10": 5.17, "RPBE": 3.06, "rev-vdW-DF2": 4.31, "HSE06": 4.21}, {"member": "Cl", "note": "Bonds cut: 2 In–O and 2 Ga–Cl. It had 3 of its 3 ligands already. With the rest in its lowest known form it would be 3.85 eV in r²SCAN+rVV10.", "r²SCAN+rVV10": 4.47, "RPBE": 1.88, "rev-vdW-DF2": 3.75, "HSE06": 3.1}, {"member": "Br", "note": "Bonds cut: 3 In–O, 1 In–Br, 2 Ga–Br and 1 Zn–Br. It had 3 of its 3 ligands, but by the net change it left 1 of those behind, and took 1 from other atoms.", "r²SCAN+rVV10": 4.15, "RPBE": 1.65, "rev-vdW-DF2": 3.58, "HSE06": 2.74}], "agreement": {"margin": 0.03, "all methods": {"on_each_member's_sign": {"agree": 3, "disagree": 0}, "on_each_pair's_order": {"agree": 3, "disagree": 0}}, "RPBE against r²SCAN+rVV10": {"on_each_member's_sign": {"agree": 3, "disagree": 0}, "on_each_pair's_order": {"agree": 3, "disagree": 0}, "mean_difference": -2.4, "mean_absolute_difference_as_percent_of_the_mean_size": 52.2, "mean_absolute_difference_in_changes_between_members_as_percent_of_their_mean_size": 47.1}, "rev-vdW-DF2 against r²SCAN+rVV10": {"on_each_member's_sign": {"agree": 3, "disagree": 0}, "on_each_pair's_order": {"agree": 3, "disagree": 0}, "mean_difference": -0.717, "mean_absolute_difference_as_percent_of_the_mean_size": 15.6, "mean_absolute_difference_in_changes_between_members_as_percent_of_their_mean_size": 28.4}, "HSE06 against r²SCAN+rVV10": {"on_each_member's_sign": {"agree": 3, "disagree": 0}, "on_each_pair's_order": {"agree": 3, "disagree": 0}, "mean_difference": -1.25, "mean_absolute_difference_as_percent_of_the_mean_size": 27.1, "mean_absolute_difference_in_changes_between_members_as_percent_of_their_mean_size": 44.1}}}, {"quantity": "the energy to take off GaX₃(g), in eV", "methods_and_checks": ["r²SCAN+rVV10. Each value is one local removal from the lowest structure that a search found, with ligands from within 5 Å. What stays behind was only relaxed, so a value is an upper bound, and can jump by several eV between members with the atom that was within reach and how well its hole heals. All the methods share those structures, so their agreement doesn't make such a jump a trend in etching. None has been checked against a measurement. RPBE, rev-vdW-DF2 and HSE06 are single points on the r²SCAN+rVV10 structures and lattice, and of those only rev-vdW-DF2 has dispersion. The cell keeps the untreated lattice, so a modified layer can be strained. Energies have no zero-point, thermal or spin–orbit terms, and none is a barrier."], "members": [{"member": "F", "note": "Bonds cut: 3 Ga–O and 4 Zn–F. It had 1 of its 3 ligands, and took 2 from other atoms. With the rest in its lowest known form it would be 5.35 eV in r²SCAN+rVV10.", "r²SCAN+rVV10": 6.18, "RPBE": 4.34, "rev-vdW-DF2": 5.33, "HSE06": 5.57}, {"member": "Cl", "note": "Bonds cut: 2 Ga–O and 2 Zn–Cl. It had 2 of its 3 ligands, and took 1 from other atoms.", "r²SCAN+rVV10": 3.27, "RPBE": 1.29, "rev-vdW-DF2": 2.79, "HSE06": 2.36}, {"member": "Br", "note": "Bonds cut: 3 Ga–O, 2 Ga–Br and 1 Zn–Br. It had 1 of its 3 ligands, and took 2 from other atoms.", "r²SCAN+rVV10": 3.86, "RPBE": 0.56, "rev-vdW-DF2": 2.96, "HSE06": 2.26}], "agreement": {"margin": 0.03, "all methods": {"on_each_member's_sign": {"agree": 3, "disagree": 0}, "on_each_pair's_order": {"agree": 2, "disagree": 1}}, "RPBE against r²SCAN+rVV10": {"on_each_member's_sign": {"agree": 3, "disagree": 0}, "on_each_pair's_order": {"agree": 2, "disagree": 1}, "mean_difference": -2.37, "mean_absolute_difference_as_percent_of_the_mean_size": 53.5, "mean_absolute_difference_in_changes_between_members_as_percent_of_their_mean_size": 50.2}, "rev-vdW-DF2 against r²SCAN+rVV10": {"on_each_member's_sign": {"agree": 3, "disagree": 0}, "on_each_pair's_order": {"agree": 3, "disagree": 0}, "mean_difference": -0.743, "mean_absolute_difference_as_percent_of_the_mean_size": 16.8, "mean_absolute_difference_in_changes_between_members_as_percent_of_their_mean_size": 14.4}, "HSE06 against r²SCAN+rVV10": {"on_each_member's_sign": {"agree": 3, "disagree": 0}, "on_each_pair's_order": {"agree": 2, "disagree": 1}, "mean_difference": -1.04, "mean_absolute_difference_as_percent_of_the_mean_size": 23.4, "mean_absolute_difference_in_changes_between_members_as_percent_of_their_mean_size": 34.0}}}, {"quantity": "the energy to take off ZnX₂(g), in eV", "methods_and_checks": ["r²SCAN+rVV10. Each value is one local removal from the lowest structure that a search found, with ligands from within 5 Å. What stays behind was only relaxed, so a value is an upper bound, and can jump by several eV between members with the atom that was within reach and how well its hole heals. All the methods share those structures, so their agreement doesn't make such a jump a trend in etching. None has been checked against a measurement. RPBE, rev-vdW-DF2 and HSE06 are single points on the r²SCAN+rVV10 structures and lattice, and of those only rev-vdW-DF2 has dispersion. The cell keeps the untreated lattice, so a modified layer can be strained. Energies have no zero-point, thermal or spin–orbit terms, and none is a barrier."], "members": [{"member": "F", "note": "Bonds cut: 3 Zn–O, 1 Zn–F and 1 In–F. It had 2 of its 2 ligands already. With the rest in its lowest known form it would be 4.04 eV in r²SCAN+rVV10.", "r²SCAN+rVV10": 4.22, "RPBE": 2.32, "rev-vdW-DF2": 3.43, "HSE06": 3.37}, {"member": "Cl", "note": "Bonds cut: 3 Zn–O, 1 Ga–Cl and 1 Zn–Cl. It had 1 of its 2 ligands, and took 1 from other atoms.", "r²SCAN+rVV10": 2.62, "RPBE": 0.95, "rev-vdW-DF2": 2.16, "HSE06": 1.8}, {"member": "Br", "note": "Bonds cut: 2 Zn–O, 1 In–Br and 1 Ga–Br. It had 2 of its 2 ligands already.", "r²SCAN+rVV10": 2.74, "RPBE": 0.43, "rev-vdW-DF2": 2.15, "HSE06": 1.55}], "agreement": {"margin": 0.03, "all methods": {"on_each_member's_sign": {"agree": 3, "disagree": 0}, "on_each_pair's_order": {"agree": 2, "disagree": 1}}, "RPBE against r²SCAN+rVV10": {"on_each_member's_sign": {"agree": 3, "disagree": 0}, "on_each_pair's_order": {"agree": 2, "disagree": 1}, "mean_difference": -1.96, "mean_absolute_difference_as_percent_of_the_mean_size": 61.4, "mean_absolute_difference_in_changes_between_members_as_percent_of_their_mean_size": 40.0}, "rev-vdW-DF2 against r²SCAN+rVV10": {"on_each_member's_sign": {"agree": 3, "disagree": 0}, "on_each_pair's_order": {"agree": 2, "disagree": 0, "too_close_to_tell": 1}, "mean_difference": -0.613, "mean_absolute_difference_as_percent_of_the_mean_size": 19.2, "mean_absolute_difference_in_changes_between_members_as_percent_of_their_mean_size": 20.6}, "HSE06 against r²SCAN+rVV10": {"on_each_member's_sign": {"agree": 3, "disagree": 0}, "on_each_pair's_order": {"agree": 2, "disagree": 1}, "mean_difference": -0.953, "mean_absolute_difference_as_percent_of_the_mean_size": 29.9, "mean_absolute_difference_in_changes_between_members_as_percent_of_their_mean_size": 23.1}}}]}